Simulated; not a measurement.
{"series": "incorporation of an adatom, as the dopant changes (crystal: Si; face: (001)-2×1; cover: none; top layers: with its top layer of Sb)", "what_changes": "the dopant", "about": "These values are gathered from the members' own records, and the series may have further members that aren't given here. A pair of members is compared in the methods that have both. The methods disagree on it if two put it in opposite orders, each by more than any stated margin, and it's otherwise too close to tell if one is within that margin. Signs are counted likewise. A percentage is null where the mean size is within the margin. Agreement between methods doesn't show that they're right.", "quantities": [{"quantity": "the incorporation energy, in eV", "methods_and_checks": ["Plane-wave PAW DFT on slabs in the DFT code, with no zero-point terms. A learned potential proposed the structures, r²SCAN+rVV10 converged them, and any other method is a single point on those. This sort of energy hasn't been checked against measurements. RPBE has no dispersion term, so can put a state that dispersion binds, as it does a large adsorbed molecule, far too high. The methods' agreement is therefore also counted without it."], "members": [{"member": "As", "r²SCAN+rVV10": -0.52, "HSE06-D3(BJ)": -0.49, "rev-vdW-DF2": -0.48, "RPBE": -0.49}, {"member": "Bi", "note": "Its own record lists a doubt.", "r²SCAN+rVV10": 0.21, "HSE06-D3(BJ)": 0.2, "rev-vdW-DF2": 0.2, "RPBE": 0.22}, {"member": "C", "note": "Its own record lists a doubt. The program warned of one of its states in rev-vdW-DF2 and RPBE.", "r²SCAN+rVV10": -2.18, "HSE06-D3(BJ)": -2.06, "rev-vdW-DF2": -2.0, "RPBE": -2.07}, {"member": "Ge", "note": "Its own record lists a doubt.", "r²SCAN+rVV10": 0.12, "HSE06-D3(BJ)": 0.29, "rev-vdW-DF2": 0.26, "RPBE": 0.09}, {"member": "N", "note": "Its own record lists a doubt.", "r²SCAN+rVV10": -2.23, "HSE06-D3(BJ)": -2.2, "rev-vdW-DF2": -2.2, "RPBE": -2.17}, {"member": "P", "note": "Its own record lists a doubt.", "r²SCAN+rVV10": -0.89, "HSE06-D3(BJ)": -0.85, "rev-vdW-DF2": -0.85, "RPBE": -0.89}, {"member": "Pb", "note": "Its own record lists a doubt.", "r²SCAN+rVV10": 0.91, "HSE06-D3(BJ)": 1.09, "rev-vdW-DF2": 0.75, "RPBE": 0.78}, {"member": "S", "r²SCAN+rVV10": 0.21, "HSE06-D3(BJ)": 0.25, "rev-vdW-DF2": 0.12, "RPBE": 0.14, "ωB97M-V": 0.2}, {"member": "Si", "note": "Its own record lists a doubt.", "r²SCAN+rVV10": -0.51, "HSE06-D3(BJ)": -0.26, "rev-vdW-DF2": -0.28, "RPBE": -0.46}, {"member": "Te", "r²SCAN+rVV10": 0.72, "HSE06-D3(BJ)": 0.72, "rev-vdW-DF2": 0.65, "RPBE": 0.64}], "agreement": {"margin": 0.03, "all methods but RPBE": {"on_each_member's_sign": {"agree": 10, "disagree": 0}, "on_each_pair's_order": {"agree": 41, "disagree": 3, "too_close_to_tell": 1}}, "all methods": {"on_each_member's_sign": {"agree": 10, "disagree": 0}, "on_each_pair's_order": {"agree": 41, "disagree": 3, "too_close_to_tell": 1}}, "HSE06-D3(BJ) against r²SCAN+rVV10": {"on_each_member's_sign": {"agree": 10, "disagree": 0}, "on_each_pair's_order": {"agree": 41, "disagree": 2, "too_close_to_tell": 2}, "mean_difference": 0.085, "mean_absolute_difference_as_percent_of_the_mean_size": 10.2, "mean_absolute_difference_in_changes_between_members_as_percent_of_their_mean_size": 8.0}, "rev-vdW-DF2 against r²SCAN+rVV10": {"on_each_member's_sign": {"agree": 10, "disagree": 0}, "on_each_pair's_order": {"agree": 41, "disagree": 2, "too_close_to_tell": 2}, "mean_difference": 0.033, "mean_absolute_difference_as_percent_of_the_mean_size": 11.6, "mean_absolute_difference_in_changes_between_members_as_percent_of_their_mean_size": 11.6}, "RPBE against r²SCAN+rVV10": {"on_each_member's_sign": {"agree": 10, "disagree": 0}, "on_each_pair's_order": {"agree": 43, "disagree": 0, "too_close_to_tell": 2}, "mean_difference": -0.005, "mean_absolute_difference_as_percent_of_the_mean_size": 6.7, "mean_absolute_difference_in_changes_between_members_as_percent_of_their_mean_size": 6.9}}}]}